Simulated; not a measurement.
{"reaction": "RhF6 + SiHCl → Rh(SiHClF)F5", "what": "Insertion in the gas: SiHCl inserts into the Rh–F bond.", "about": "One reaction of two uncharged molecules in the gas. The first is a precursor for atomic layer or chemical vapour deposition, a fragment of one or the product of its earlier exchanges, and the other a co-reactant, etchant, by-product or radical that it may meet. Such reactions run where doses overlap, and are only analogues of those on a surface. The reaction was listed by rule, so the same pair may react faster in another way, and its molecules may never have been made. Each is taken as a monomer, though some, such as BH3 and many of Al's, dimerise. Formulas show which atoms are joined, and no multiple bonds.", "method": {"program": "PySCF 2.15.1, in Gaussian basis sets with density fitting. Elements beyond Kr have scalar-relativistic core potentials, and lighter ones no relativity.", "search": "The learned potential OrbMol-v2 searched each molecule's shapes, conformers and spins. It sought the path from random guesses with the bonds half made, and by drawing the free molecules together, and followed each saddle down on both sides. Isomers of one complex are taken to interconvert freely.", "structures": "The lowest few forms of each molecule and the lowest path's saddles were relaxed in ωB97X-D3(BJ), in def2-TZVP with def2-SVP on C and H. So were that path's intermediates, and the reactants' complex and the deepest one where the potential binds them by over 34 kJ/mol, in one whole spin. That functional also gave the harmonic vibrations (by finite differences), the dipoles, the Mayer bond orders and the Hirshfeld charges, whose free atoms are spherical, spin-restricted Hartree–Fock ones."}, "no_result": "No minimum was found in which Rh(SiHClF)F5 stays as it's written. In ωB97X-D3(BJ) the lowest of its 6 starts relaxed to a form in which a new F–Si bond has formed. So no path was sought.", "run_times": ["search over shapes, conformers and spins, with the learned potential OrbMol-v2, 3 runs (3 to 10 atoms): 14 to 67 s each on 4 vCPUs (AMD EPYC, Intel Xeon).", "ωB97X-D3(BJ) relaxations and vibrations, and single points in four functionals, in PySCF, 2 runs (7 to 10 atoms): 8,030 to 12,297 s each on 16 vCPUs (AMD EPYC, Intel Xeon).", "ωB97X-D3(BJ) relaxations and vibrations, and single points in four functionals, in PySCF (3 atoms): 33 s on 4 vCPUs (AMD EPYC)."]}